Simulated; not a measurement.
{"series": "On MgCl₂(10-14), one Mg atom takes one CNCH₃ after another", "what_changes": "their number", "about": "These values are gathered from the members' own records, and the series may have further members that aren't given here. A pair of members is compared in the methods that have both. The methods disagree on it if two put it in opposite orders, each by more than any stated margin, and it's otherwise too close to tell if one is within that margin. Signs are counted likewise. A percentage is null where the mean size is within the margin. Agreement between methods doesn't show that they're right.", "quantities": [{"quantity": "the energy to take up the last ligand, in eV", "methods_and_checks": ["A model of a step in thermal atomic layer etching. Materials and reagents are varied systematically, so this pair needn't be a known or workable etch. Each value is the energy of its equation's right side less the left, so a large positive one is a very unfavourable step. What isn't in square brackets is a gas. Each gas is the one written molecule, though some would condense or form dimers, as those of Al and Ga do strongly. Plane-wave PAW DFT, with no zero-point terms. Learned potentials proposed the structures, r²SCAN+rVV10 converged them, and any other method is a single point on those. RPBE has no dispersion term, so can put a state that dispersion binds, as it does a large adsorbed molecule, far too high. This sort of step hasn't been checked against measurements on surfaces. With two or more ligands on the atom, one search alone can miss a far lower form. "], "members": [{"member": "1", "note": "[surface] + CNCH₃ → [Mg with 1 CNCH₃].", "r²SCAN+rVV10": -0.88, "HSE06-D3(BJ)": -0.88, "rev-vdW-DF2": -0.84, "RPBE": -0.53, "ωB97M-V": -0.84}, {"member": "2", "note": "[Mg with 1 CNCH₃] + CNCH₃ → [Mg with 2 CNCH₃]. With 2 CNCH₃, 1 of the surface's own Cl has gone to a new site, and that state's energy includes this, on which the methods can differ much. By a learned potential, the surface with 2 CNCH₃ on its Mg atom is metastable by about 0.3 eV.", "r²SCAN+rVV10": -0.53, "HSE06-D3(BJ)": -0.52, "rev-vdW-DF2": -0.44, "RPBE": 0.17, "ωB97M-V": -0.52}], "agreement": {"margin": 0.03, "all methods but RPBE": {"on_each_member's_sign": {"agree": 2, "disagree": 0}, "on_each_pair's_order": {"agree": 1, "disagree": 0}}, "all methods": {"on_each_member's_sign": {"agree": 1, "disagree": 1}, "on_each_pair's_order": {"agree": 1, "disagree": 0}}, "HSE06-D3(BJ) against r²SCAN+rVV10": {"on_each_member's_sign": {"agree": 2, "disagree": 0}, "on_each_pair's_order": {"agree": 1, "disagree": 0}, "mean_difference": 0.005, "mean_absolute_difference_as_percent_of_the_mean_size": 0.7, "mean_absolute_difference_in_changes_between_members_as_percent_of_their_mean_size": 2.9}, "rev-vdW-DF2 against r²SCAN+rVV10": {"on_each_member's_sign": {"agree": 2, "disagree": 0}, "on_each_pair's_order": {"agree": 1, "disagree": 0}, "mean_difference": 0.065, "mean_absolute_difference_as_percent_of_the_mean_size": 9.2, "mean_absolute_difference_in_changes_between_members_as_percent_of_their_mean_size": 14.3}, "ωB97M-V against r²SCAN+rVV10": {"on_each_member's_sign": {"agree": 2, "disagree": 0}, "on_each_pair's_order": {"agree": 1, "disagree": 0}, "mean_difference": 0.025, "mean_absolute_difference_as_percent_of_the_mean_size": 3.5, "mean_absolute_difference_in_changes_between_members_as_percent_of_their_mean_size": 8.6}, "RPBE against r²SCAN+rVV10": {"on_each_member's_sign": {"agree": 1, "disagree": 1}, "on_each_pair's_order": {"agree": 1, "disagree": 0}, "mean_difference": 0.525, "mean_absolute_difference_as_percent_of_the_mean_size": 74.5, "mean_absolute_difference_in_changes_between_members_as_percent_of_their_mean_size": 100.0}}}, {"quantity": "the energy for the atom to leave with its ligands, in eV", "methods_and_checks": ["A model of a step in thermal atomic layer etching. Materials and reagents are varied systematically, so this pair needn't be a known or workable etch. Each value is the energy of its equation's right side less the left, so a large positive one is a very unfavourable step. What isn't in square brackets is a gas. Each gas is the one written molecule, though some would condense or form dimers, as those of Al and Ga do strongly. Plane-wave PAW DFT, with no zero-point terms. Learned potentials proposed the structures, r²SCAN+rVV10 converged them, and any other method is a single point on those. RPBE has no dispersion term, so can put a state that dispersion binds, as it does a large adsorbed molecule, far too high. This sort of step hasn't been checked against measurements on surfaces. With two or more ligands on the atom, one search alone can miss a far lower form. "], "members": [{"member": "1", "note": "[Mg with 1 CNCH₃] → [vacancy] + MgCl₂(CNCH₃).", "r²SCAN+rVV10": 3.16, "HSE06-D3(BJ)": 3.27, "rev-vdW-DF2": 2.88, "RPBE": 1.62, "ωB97M-V": 3.21}, {"member": "2", "note": "[Mg with 2 CNCH₃] → [vacancy] + MgCl₂(CNCH₃)₂. With 2 CNCH₃, 1 of the surface's own Cl has gone to a new site, and that state's energy includes this, on which the methods can differ much. By a learned potential, the surface with 2 CNCH₃ on its Mg atom is metastable by about 0.3 eV.", "r²SCAN+rVV10": 2.85, "HSE06-D3(BJ)": 2.97, "rev-vdW-DF2": 2.56, "RPBE": 0.84, "ωB97M-V": 2.95}], "agreement": {"margin": 0.03, "all methods but RPBE": {"on_each_member's_sign": {"agree": 2, "disagree": 0}, "on_each_pair's_order": {"agree": 1, "disagree": 0}}, "all methods": {"on_each_member's_sign": {"agree": 2, "disagree": 0}, "on_each_pair's_order": {"agree": 1, "disagree": 0}}, "HSE06-D3(BJ) against r²SCAN+rVV10": {"on_each_member's_sign": {"agree": 2, "disagree": 0}, "on_each_pair's_order": {"agree": 1, "disagree": 0}, "mean_difference": 0.115, "mean_absolute_difference_as_percent_of_the_mean_size": 3.8, "mean_absolute_difference_in_changes_between_members_as_percent_of_their_mean_size": 3.2}, "rev-vdW-DF2 against r²SCAN+rVV10": {"on_each_member's_sign": {"agree": 2, "disagree": 0}, "on_each_pair's_order": {"agree": 1, "disagree": 0}, "mean_difference": -0.285, "mean_absolute_difference_as_percent_of_the_mean_size": 9.5, "mean_absolute_difference_in_changes_between_members_as_percent_of_their_mean_size": 3.2}, "ωB97M-V against r²SCAN+rVV10": {"on_each_member's_sign": {"agree": 2, "disagree": 0}, "on_each_pair's_order": {"agree": 1, "disagree": 0}, "mean_difference": 0.075, "mean_absolute_difference_as_percent_of_the_mean_size": 2.5, "mean_absolute_difference_in_changes_between_members_as_percent_of_their_mean_size": 16.1}, "RPBE against r²SCAN+rVV10": {"on_each_member's_sign": {"agree": 2, "disagree": 0}, "on_each_pair's_order": {"agree": 1, "disagree": 0}, "mean_difference": -1.78, "mean_absolute_difference_as_percent_of_the_mean_size": 59.1, "mean_absolute_difference_in_changes_between_members_as_percent_of_their_mean_size": 151.6}}}, {"quantity": "the energy of the whole removal from this site, in eV", "methods_and_checks": ["A model of a step in thermal atomic layer etching. Materials and reagents are varied systematically, so this pair needn't be a known or workable etch. Each value is the energy of its equation's right side less the left, so a large positive one is a very unfavourable step. What isn't in square brackets is a gas. Each gas is the one written molecule, though some would condense or form dimers, as those of Al and Ga do strongly. Plane-wave PAW DFT, with no zero-point terms. Learned potentials proposed the structures, r²SCAN+rVV10 converged them, and any other method is a single point on those. RPBE has no dispersion term, so can put a state that dispersion binds, as it does a large adsorbed molecule, far too high. This sort of step hasn't been checked against measurements on surfaces. With two or more ligands on the atom, one search alone can miss a far lower form. "], "members": [{"member": "1", "note": "[surface] + CNCH₃ → [vacancy] + MgCl₂(CNCH₃).", "r²SCAN+rVV10": 2.27, "HSE06-D3(BJ)": 2.39, "rev-vdW-DF2": 2.04, "RPBE": 1.09, "ωB97M-V": 2.37}, {"member": "2", "note": "[surface] + 2 CNCH₃ → [vacancy] + MgCl₂(CNCH₃)₂.", "r²SCAN+rVV10": 1.44, "HSE06-D3(BJ)": 1.57, "rev-vdW-DF2": 1.28, "RPBE": 0.48, "ωB97M-V": 1.59}], "agreement": {"margin": 0.03, "all methods but RPBE": {"on_each_member's_sign": {"agree": 2, "disagree": 0}, "on_each_pair's_order": {"agree": 1, "disagree": 0}}, "all methods": {"on_each_member's_sign": {"agree": 2, "disagree": 0}, "on_each_pair's_order": {"agree": 1, "disagree": 0}}, "HSE06-D3(BJ) against r²SCAN+rVV10": {"on_each_member's_sign": {"agree": 2, "disagree": 0}, "on_each_pair's_order": {"agree": 1, "disagree": 0}, "mean_difference": 0.125, "mean_absolute_difference_as_percent_of_the_mean_size": 6.7, "mean_absolute_difference_in_changes_between_members_as_percent_of_their_mean_size": 1.2}, "rev-vdW-DF2 against r²SCAN+rVV10": {"on_each_member's_sign": {"agree": 2, "disagree": 0}, "on_each_pair's_order": {"agree": 1, "disagree": 0}, "mean_difference": -0.195, "mean_absolute_difference_as_percent_of_the_mean_size": 10.5, "mean_absolute_difference_in_changes_between_members_as_percent_of_their_mean_size": 8.4}, "ωB97M-V against r²SCAN+rVV10": {"on_each_member's_sign": {"agree": 2, "disagree": 0}, "on_each_pair's_order": {"agree": 1, "disagree": 0}, "mean_difference": 0.125, "mean_absolute_difference_as_percent_of_the_mean_size": 6.7, "mean_absolute_difference_in_changes_between_members_as_percent_of_their_mean_size": 6.0}, "RPBE against r²SCAN+rVV10": {"on_each_member's_sign": {"agree": 2, "disagree": 0}, "on_each_pair's_order": {"agree": 1, "disagree": 0}, "mean_difference": -1.07, "mean_absolute_difference_as_percent_of_the_mean_size": 57.7, "mean_absolute_difference_in_changes_between_members_as_percent_of_their_mean_size": 26.5}}}, {"quantity": "the energy of the whole removal from the bulk crystal, in eV", "methods_and_checks": ["A model of a step in thermal atomic layer etching. Materials and reagents are varied systematically, so this pair needn't be a known or workable etch. Each value is the energy of its equation's right side less the left, so a large positive one is a very unfavourable step. What isn't in square brackets is a gas. Each gas is the one written molecule, though some would condense or form dimers, as those of Al and Ga do strongly. Plane-wave PAW DFT, with no zero-point terms. Learned potentials proposed the structures, r²SCAN+rVV10 converged them, and any other method is a single point on those. RPBE has no dispersion term, so can put a state that dispersion binds, as it does a large adsorbed molecule, far too high. This sort of step hasn't been checked against measurements on surfaces. With two or more ligands on the atom, one search alone can miss a far lower form. "], "members": [{"member": "1", "note": "[Mg's share of the crystal] + CNCH₃ → MgCl₂(CNCH₃).", "r²SCAN+rVV10": 1.6, "HSE06-D3(BJ)": 1.7, "rev-vdW-DF2": 1.39, "RPBE": 0.63, "ωB97M-V": 1.68}, {"member": "2", "note": "[Mg's share of the crystal] + 2 CNCH₃ → MgCl₂(CNCH₃)₂.", "r²SCAN+rVV10": 0.76, "HSE06-D3(BJ)": 0.88, "rev-vdW-DF2": 0.63, "RPBE": 0.02, "ωB97M-V": 0.9}], "agreement": {"margin": 0.03, "all methods but RPBE": {"on_each_member's_sign": {"agree": 2, "disagree": 0}, "on_each_pair's_order": {"agree": 1, "disagree": 0}}, "all methods": {"on_each_member's_sign": {"agree": 1, "disagree": 0, "too_close_to_tell": 1}, "on_each_pair's_order": {"agree": 1, "disagree": 0}}, "HSE06-D3(BJ) against r²SCAN+rVV10": {"on_each_member's_sign": {"agree": 2, "disagree": 0}, "on_each_pair's_order": {"agree": 1, "disagree": 0}, "mean_difference": 0.11, "mean_absolute_difference_as_percent_of_the_mean_size": 9.3, "mean_absolute_difference_in_changes_between_members_as_percent_of_their_mean_size": 2.4}, "rev-vdW-DF2 against r²SCAN+rVV10": {"on_each_member's_sign": {"agree": 2, "disagree": 0}, "on_each_pair's_order": {"agree": 1, "disagree": 0}, "mean_difference": -0.17, "mean_absolute_difference_as_percent_of_the_mean_size": 14.4, "mean_absolute_difference_in_changes_between_members_as_percent_of_their_mean_size": 9.5}, "ωB97M-V against r²SCAN+rVV10": {"on_each_member's_sign": {"agree": 2, "disagree": 0}, "on_each_pair's_order": {"agree": 1, "disagree": 0}, "mean_difference": 0.11, "mean_absolute_difference_as_percent_of_the_mean_size": 9.3, "mean_absolute_difference_in_changes_between_members_as_percent_of_their_mean_size": 7.1}, "RPBE against r²SCAN+rVV10": {"on_each_member's_sign": {"agree": 1, "disagree": 0, "too_close_to_tell": 1}, "on_each_pair's_order": {"agree": 1, "disagree": 0}, "mean_difference": -0.855, "mean_absolute_difference_as_percent_of_the_mean_size": 72.5, "mean_absolute_difference_in_changes_between_members_as_percent_of_their_mean_size": 27.4}}}]}